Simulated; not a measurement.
{"reaction": "B(CH3)(OH)2 + H2O → B(OH)3 + CH4", "what": "Protolysis in the gas: the OH of H2O takes the place of CH3 on B, and that leaves with its H.", "about": "One reaction of two uncharged molecules in the gas. The first is a precursor for atomic layer or chemical vapour deposition, a fragment of one or the product of its earlier exchanges, and the other a co-reactant, etchant, by-product or radical that it may meet. Such reactions run where doses overlap, and are only analogues of those on a surface. The reaction was listed by rule, so the same pair may react faster in another way, and its molecules may never have been made. Each is taken as a monomer, though some, such as BH3 and many of Al's, dimerise. Formulas show which atoms are joined, and no multiple bonds.", "method": {"program": "PySCF 2.15.1, in Gaussian basis sets with density fitting. Elements beyond Kr have scalar-relativistic core potentials, and lighter ones no relativity.", "search": "The learned potential OrbMol-v2 searched each molecule's shapes, conformers and spins. It sought the path from random guesses with the bonds half made, and by drawing the free molecules together, and followed each saddle down on both sides. Isomers of one complex are taken to interconvert freely.", "structures": "The lowest few forms of each molecule and the lowest path's saddles were relaxed in ωB97X-D3(BJ), in def2-TZVP with def2-SVP on C and H. So were that path's intermediates, and the reactants' complex and the deepest one where the potential binds them by over 34 kJ/mol, in one whole spin. That functional also gave the harmonic vibrations (by finite differences), the dipoles, the Mayer bond orders and the Hirshfeld charges, whose free atoms are spherical, spin-restricted Hartree–Fock ones.", "energies": "Single points on those structures in def2-TZVPD, with no counterpoise correction. ωB97M-V is the main method, and each molecule has the spin that is lowest in it. Open shells are unrestricted, and so is a singlet saddle, pair's complex or molecule with a partly filled d shell, where ωB97X-D3(BJ) finds that lower. Those states were tested for stability only in that functional, from which the others start. The d⁰ molecules of Cr, Ru and Os were tested too, unless a doubt says otherwise, but are taken as open shells only where all four functionals prefer that by 8 kJ/mol or more, since exact exchange favours it. Other singlet molecules are restricted and untested. r²SCAN has no exact exchange, and usually puts barriers too low. Spin–orbit coupling is left out, but for the levels of free O, OH and halogen atoms, which are from separate first-order PBE0 runs in our DFT code.", "CCSD(T)": "On restricted Hartree–Fock orbitals with a frozen core, in def2-TZVPP, plus MP2's change on going to def2-QZVPP. It isn't extrapolated to a complete basis. Transition metals' outer s and p shells, and the d shells of Ga to Br and In to I, are correlated in these valence bases with no counterpoise correction, which overbinds their saddles and complexes (by up to 26 kJ/mol, or 39%, in a few tests in MP2).", "thermal_terms": "Ideal gases at 1 bar, of rigid rotors with unscaled harmonic vibrations, each in one conformer. The entropy of modes under about 100 cm⁻¹ is damped by Grimme's formula. All the methods share these terms.", "rates": "Transition-state theory from the free reactants over each saddle, with Eckart's tunnelling. That is in series with their meeting, as hard spheres 5 Å across, and with the products' parting, by detailed balance with such a meeting (or for a single product, with its falling apart at kT/h). They're forward rates, in the limit of high pressure, with any complex in a steady state. An error of 10 kJ/mol changes one eightfold at 300 °C. The shared entropies' error can be tenfold too, and isn't in the spread."}, "known_errors": ["Against measurements on small molecules, ωB97M-V missed three of our five marks. Its reaction enthalpies are off by 7 kJ/mol on average (8%) in 27 cases with no transition metal, which passed, and by 20 (24%) in 14 with one, which missed. Its 16 rates of abstraction are off threefold on average, which passed. Its 12 other rates are off twentyfold, and their changes between like cases by 106%, which missed. The worst are its only two of transition metals: Ti(NMe2)4 with NH3 is ten million times too slow, for no known reason, and Fe(CO)4 with H2, which changes spin, 20,000 times too fast. Its 20 activation energies are off by 7 kJ/mol (42%), which missed. In that order CCSD(T), which lacks that Ti case, is off by 6%, 16%, elevenfold, eightfold and 21%. Four more cases have no calculated rate. Nearly all the rates are of silanes and germanes, and none is of Mo, W, Ru, Rh or Ir, nor of an exchange between centres, a silylation, an addition to an oxo or a transfer of O.", "In 47 random cases with a rate, most of them small, a separate search from other random starts gave one over ten times higher in 1 (2%), by 300,000 times, and over ten times lower in 2.", "DFT refines only the potential's lowest saddle for a stage, unless that fails. "], "molecules": {"B(CH3)(OH)2": {"spin": "singlet", "reacting_bonds": ["B–C 1.58 Å, order 1.19"], "charges_e": ["B +0.26"], "dipole_D": 1.54, "symmetry_number": 1}, "H2O": {"spin": "singlet", "reacting_bonds": ["H–O 0.96 Å, order 1.00"], "dipole_D": 2.05, "symmetry_number": 2}, "B(OH)3": {"spin": "singlet", "reacting_bonds": ["B–O 1.37 Å, order 1.41"], "charges_e": ["B +0.31"], "dipole_D": 0.0, "symmetry_number": 3}, "CH4": {"spin": "singlet", "reacting_bonds": ["H–C 1.10 Å, order 1.00"], "dipole_D": 0.0, "symmetry_number": 12}}, "reaction_enthalpy_at_298_K_kJ_mol": {"ωB97M-V": -119.9, "PW6B95-D3(BJ)": -123.9, "PBE0-D3(BJ)": -117.0, "r²SCAN-D4": -123.6, "CCSD(T)": -119.6, "range": "6.9 kJ/mol, 6% of their mean size", "signs": "agree"}, "of_which_zero_point_kJ_mol": 4.2, "reaction_entropy_at_298_K_J_mol_K": -30.0, "ωB97M-V_reaction_free_energy_at_1_bar_kJ_mol": {"100 °C": -108.9, "200 °C": -106.3, "300 °C": -103.5, "400 °C": -100.8}, "paths": [{"whole_spin": "singlet", "tries": 312, "path": "The lowest found. A lower one may exist.", "stages": [{"saddle_between": "the reactants' complex and the products' complex, by descents in DFT", "imaginary_mode_cm-1": "1424i", "enthalpy_over_the_free_reactants_at_298_K_kJ_mol": {"ωB97M-V": 146.8, "PW6B95-D3(BJ)": 148.0, "PBE0-D3(BJ)": 136.8, "r²SCAN-D4": 130.4, "CCSD(T)": 155.4, "range": "25.0 kJ/mol, 17% of their mean size", "signs": "agree"}, "of_which_zero_point_kJ_mol": -3.0, "entropy_at_298_K_J_mol_K": -150.6, "parting": ["B–C 1.83 Å, order 0.72", "H–O 1.21 Å, order 0.47"], "forming": ["B–O 1.61 Å, order 0.73", "H–C 1.41 Å, order 0.39"], "other_bonds_between_the_two": ["B–H 1.49 Å, order 0.17"], "charge_on_the_first_reactants_atoms_e": -0.08, "structure_Å": "C 0.00 0.00 0.00; H 0.13 1.04 -0.36; H 0.02 0.06 1.10; H 0.85 -0.62 -0.32; B -1.63 -0.82 0.08; O -1.53 -2.11 0.63; H -1.13 -2.74 0.03; O -2.55 0.06 0.68; H -3.05 -0.40 1.36; O -1.84 -0.84 -1.51; H -0.88 -0.25 -1.07; H -2.57 -0.24 -1.71"}]}], "rates": {"°C": [100, 200, 300, 400], "log10_rate_constant_cm3_per_molecule_and_s": {"ωB97M-V": [-34.0, -29.8, -26.9, -24.8], "PW6B95-D3(BJ)": [-34.2, -29.9, -27.0, -24.9], "PBE0-D3(BJ)": [-32.6, -28.7, -26.0, -24.1], "r²SCAN-D4": [-31.8, -28.0, -25.4, -23.6], "CCSD(T)": [-35.3, -30.8, -27.7, -25.5], "range": [3.5, 2.8, 2.3, 1.9]}, "ωB97M-V_log10_chance_per_collision": [-24.8, -20.6, -17.8, -15.7], "ωB97M-V_limited_at_300_°C_by": "a saddle", "ωB97M-V_tunnelling_factor_at_the_highest_saddle": [5.6, 2.5, 1.8, 1.5]}, "run_times": ["search over shapes, conformers and spins, with the learned potential OrbMol-v2, 4 runs (3 to 9 atoms): 9 to 27 s each on 4 vCPUs (AMD EPYC, Intel Xeon).", "ωB97X-D3(BJ) relaxations and vibrations, and single points in four functionals, in PySCF, 4 runs (3 to 9 atoms): 15 to 156 s each on 4 vCPUs (AMD EPYC, Intel Xeon).", "search for a reaction's path, with the learned potential OrbMol-v2, 2 runs (12 atoms): 308 to 355 s each on 16 vCPUs (AMD EPYC, Intel Xeon).", "ωB97X-D3(BJ) saddle search and vibrations, and single points in four functionals, in PySCF (12 atoms): 502 s on 8 vCPUs (AMD EPYC).", "CCSD(T) in a triple-zeta basis, and MP2 in that and a quadruple-zeta one, in PySCF, 2 runs (9 to 12 atoms): 184 to 499 s each on 8 vCPUs (AMD EPYC).", "CCSD(T) in a triple-zeta basis, and MP2 in that and a quadruple-zeta one, in PySCF, 3 runs (3 to 7 atoms): 5 to 126 s each on 4 vCPUs (AMD EPYC, Intel Xeon)."]}